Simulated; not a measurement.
{"series": "Ordered monolayers: R = 11-hydroxyundecyl; bare wurtzite ZnO(10-10); 2.98 molecules per nm²", "what_changes": "the head", "about": "These values are gathered from the members' own records, and the series may have further members that aren't given here. A pair of members is compared in the methods that have both. The methods disagree on it if two put it in opposite orders, each by more than any stated margin, and it's otherwise too close to tell if one is within that margin. Signs are counted likewise. A percentage is null where the mean size is within the margin. Agreement between methods doesn't show that they're right.", "quantities": [{"quantity": "the energy of the equation, per molecule, in eV", "methods_and_checks": ["Plane-wave PAW DFT in VASP 6.6.1, at 0 K with no vibrations. rev-vdW-DF2 relaxed the structures, and r²SCAN+rVV10, optB88-vdW and BEEF-vdW are single points on those. These calculations missed our marks against measured monolayers, as their changes of work function are off by 69 to 87%, mostly too negative, and their energies are unchecked. A second, harder search of 55 random layers found a packing over 0.1 eV lower for 3 of them, by up to 0.3 eV (16%). It moved their changes of work function, which depend strongly on the packing, by about 0.14 eV (12%) on average, and by up to 1.6 eV."], "members": [{"member": "R–COOH → RCOO* + H*", "rev-vdW-DF2": -3.18, "r²SCAN+rVV10": -3.45, "optB88-vdW": -3.71, "BEEF-vdW": -2.81}, {"member": "R–PO(OH)₂ → RPO₃H* + H*", "rev-vdW-DF2": -4.02, "r²SCAN+rVV10": -4.29, "optB88-vdW": -4.5, "BEEF-vdW": -3.64}, {"member": "R–SH → RS* + H*", "rev-vdW-DF2": -2.79, "r²SCAN+rVV10": -2.99, "optB88-vdW": -3.24, "BEEF-vdW": -2.43}], "agreement": {"margin": 0.1, "all methods": {"on_each_member's_sign": {"agree": 3, "disagree": 0}, "on_each_pair's_order": {"agree": 3, "disagree": 0}}, "r²SCAN+rVV10 against rev-vdW-DF2": {"on_each_member's_sign": {"agree": 3, "disagree": 0}, "on_each_pair's_order": {"agree": 3, "disagree": 0}, "mean_difference": -0.247, "mean_absolute_difference_as_percent_of_the_mean_size": 7.4, "mean_absolute_difference_in_changes_between_members_as_percent_of_their_mean_size": 5.7}, "optB88-vdW against rev-vdW-DF2": {"on_each_member's_sign": {"agree": 3, "disagree": 0}, "on_each_pair's_order": {"agree": 3, "disagree": 0}, "mean_difference": -0.487, "mean_absolute_difference_as_percent_of_the_mean_size": 14.6, "mean_absolute_difference_in_changes_between_members_as_percent_of_their_mean_size": 6.5}, "BEEF-vdW against rev-vdW-DF2": {"on_each_member's_sign": {"agree": 3, "disagree": 0}, "on_each_pair's_order": {"agree": 3, "disagree": 0}, "mean_difference": 0.37, "mean_absolute_difference_as_percent_of_the_mean_size": 11.1, "mean_absolute_difference_in_changes_between_members_as_percent_of_their_mean_size": 1.6}}}, {"quantity": "the change of work function, in eV", "methods_and_checks": ["Plane-wave PAW DFT in VASP 6.6.1, at 0 K with no vibrations. rev-vdW-DF2 relaxed the structures, and r²SCAN+rVV10, optB88-vdW and BEEF-vdW are single points on those. These calculations missed our marks against measured monolayers, as their changes of work function are off by 69 to 87%, mostly too negative, and their energies are unchecked. A second, harder search of 55 random layers found a packing over 0.1 eV lower for 3 of them, by up to 0.3 eV (16%). It moved their changes of work function, which depend strongly on the packing, by about 0.14 eV (12%) on average, and by up to 1.6 eV."], "members": [{"member": "R–COOH → RCOO* + H*", "rev-vdW-DF2": -0.7, "r²SCAN+rVV10": -0.65, "optB88-vdW": -0.69, "BEEF-vdW": -0.61}, {"member": "R–PO(OH)₂ → RPO₃H* + H*", "rev-vdW-DF2": -1.27, "r²SCAN+rVV10": -1.19, "optB88-vdW": -1.26, "BEEF-vdW": -1.14}, {"member": "R–SH → RS* + H*", "rev-vdW-DF2": -1.73, "r²SCAN+rVV10": -1.69, "optB88-vdW": -1.73, "BEEF-vdW": -1.64}], "agreement": {"margin": 0.3, "all methods": {"on_each_member's_sign": {"agree": 3, "disagree": 0}, "on_each_pair's_order": {"agree": 3, "disagree": 0}}, "r²SCAN+rVV10 against rev-vdW-DF2": {"on_each_member's_sign": {"agree": 3, "disagree": 0}, "on_each_pair's_order": {"agree": 3, "disagree": 0}, "mean_difference": 0.0567, "mean_absolute_difference_as_percent_of_the_mean_size": 4.6, "mean_absolute_difference_in_changes_between_members_as_percent_of_their_mean_size": 3.9}, "optB88-vdW against rev-vdW-DF2": {"on_each_member's_sign": {"agree": 3, "disagree": 0}, "on_each_pair's_order": {"agree": 3, "disagree": 0}, "mean_difference": 0.00667, "mean_absolute_difference_as_percent_of_the_mean_size": 0.5, "mean_absolute_difference_in_changes_between_members_as_percent_of_their_mean_size": 1.0}, "BEEF-vdW against rev-vdW-DF2": {"on_each_member's_sign": {"agree": 3, "disagree": 0}, "on_each_pair's_order": {"agree": 3, "disagree": 0}, "mean_difference": 0.103, "mean_absolute_difference_as_percent_of_the_mean_size": 8.4, "mean_absolute_difference_in_changes_between_members_as_percent_of_their_mean_size": 3.9}}}]}